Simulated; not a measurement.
{"formula": "Fr2RbYF6", "space_group": "Fm-3m", "property": "electric field gradients and quadrupole couplings", "method": {"name": "r²SCAN", "program": "dft", "known_error": "In our tests on 74 crystals, 83 quadrupole couplings of various elements lay typically 10% from the measured ones, and within 25% four times in five, though small ones can be far off."}, "notes": ["The gradients are for atoms at rest. Vzz is the tensor's principal value of largest size.", "The values leave out spin–orbit coupling.", "The remaining notes are on the crystal's structure and ground state.", "Nearly all the compounds of Fr from which the hull is built are copies of like elements' compounds, so a missing competing phase is likelier than usual.", "The gap of a halide in r²SCAN is typically 25 to 35% too narrow, by our tests."], "values": {"sites": {"Fr": {"Vzz_1e21_V_per_m2": 0.0}, "Rb": {"Vzz_1e21_V_per_m2": 0.0}, "Y": {"Vzz_1e21_V_per_m2": 0.0}, "F": {"Vzz_1e21_V_per_m2": -0.26, "asymmetry": 0.0, "Vzz_axis": "along ⟨100⟩ (towards a neighbouring Y)"}}}, "structure": {"cell": {"a": 9.707}, "sites": [["Fr", "8c", 0.25, 0.25, 0.25], ["Rb", "4a", 0, 0, 0], ["Y", "4b", 0.5, 0.5, 0.5], ["F", "24e", 0.2767, 0, 0]], "relaxed_in": "r²SCAN", "starting_structure": "a guess, made by putting other elements into another crystal's structure, with its cell estimated from like compounds, by learned potentials and a fit to DFT's volumes"}, "ground_state": {"method": "r²SCAN", "program": "dft", "energy_above_hull_meV_per_atom": 0, "magnetic_order": "none"}, "notes_on_the_results": {"notes": ["Among the atoms of F, Vzz lies along 3 different directions.", "By Löwdin's projections, F's p orbital along the axis of Vzz holds 1.90 electrons, and the two across it 1.92 each on average. These counts move charge from anions to cations, so they compare only between sites with like neighbours, and to about 0.03 electron. In our tests an imbalance of under 0.2 electron followed the gradient poorly."]}, "run_times": {"this_property": ["r²SCAN single point with electric field gradients (10 atoms, 6×6×6 k-mesh): 18 s on 4 vCPUs (Intel Xeon).", "r²SCAN single point (10 atoms, 6×6×6 k-mesh): 21 s on 4 vCPUs (Intel Xeon).", "Together these used 2.6 vCPU-minutes."]}}